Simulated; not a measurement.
{"material": "P2₁3 RuSi(100) on I4/mmm Ba₂HfS₄(001)", "family": "junctions of semiconductors and insulators", "design": {"substrate": "Ba2HfS4", "film": "RuSi", "fit": 1}, "method": "One abrupt interface between two stoichiometric slabs in vacuum, at 0 K, with the film strained to the substrate. Indices are on the axes of each space group's standard setting. Each crystal was relaxed beforehand in r²SCAN+rVV10 in VASP. The learned potential PET-MAD ranked its faces and endings, and with D3 chose the arrangement, and but for magnetic metals and some other magnets set the film's thinning and inner displacements and each slab's far face, which DFT holds as they are. r²SCAN+rVV10 in our DFT code (PAW, 480 eV, dipole correction) relaxed up to 6 Å on each side of the interface, and the same atoms of each slab alone, for up to three pairs of endings. The values are those of the pair with the highest work of separation less the cost of its two cuts, which is the potential's less what the bare slabs gain in DFT. Band edges are those of the unstrained bulk crystals in HSE06, plus any spin–orbit shift from r²SCAN in VASP, lined up by the atoms' potentials in each slab's middle, and followed to the interface along any field there.", "check_against_measurements": {"summary": "The valence offsets were compared with published measurements on 103 pairs, whatever face was measured, and the conduction offsets on 40, many of them derived from measured gaps. They were 0.91 and 0.93 eV off (root mean square). Half of the valence offsets were within 0.38 eV, but 19 missed by over 1 eV, and the worst by 3.9 eV. Sorted afterwards, those with a face that is said to be made neutral by a partly filled plane, or with a warning of a field, did no better than predicting no change, and those with a gap of over 6 eV were about 1.2 eV off. The work and the dipole are unchecked. About a fifth of the library was added after this comparison: most of its magnets, ordered alloys and semimetals, every crystal of over 24 atoms, and those with Pr, Nd or a noble gas.", "properties": {"valence offset": {"bar": "missed, with a mean error in a change of 0.92 eV, against a bar of 0.35 and 1.76 for predicting no change", "least_change_taken_as_resolved": "0.95 eV"}, "conduction offset": {"bar": "missed, with a mean error in a change of 0.70 eV, against a bar of 0.35 and 1.42 for predicting no change", "least_change_taken_as_resolved": "0.95 eV"}}}, "known_limit": "Our DFT code often warns that a k-mesh, which is shifted off Γ, lacks the crystal's symmetry. For 107 bulk crystals with that warning, the HSE06 gaps were within 0.1 eV of VASP's. Its effect on the slabs is untested.", "warnings": ["Nothing tests how far the two crystals would react in time, or whether this interface could be grown. Other faces, endings or oxygen contents can give very different values."], "caution": "Some of these results are doubtful; see the notes after them.", "substrate": {"formula": "Ba2HfS4", "space_group": "I4/mmm", "lattice_lengths_A": [4.922, 4.922, 15.737], "face": "(001)", "cells_in_the_ending": 1, "outer_planes_before_relaxing": "S, Ba at 0.3 Å, HfS₂ at 2.6 Å", "on_the_relaxed_bare_face": "each element's outermost atom lies at a depth of 0.0 Å for S, 0.4 Å for Ba and 2.5 Å for Hf", "hse06_gap_eV": 1.62, "r2scan_rvv10_gap_without_spin_orbit_coupling_eV": 1.15, "spin_orbit_coupling_included": true, "bare_ionisation_energy_eV": 4.9, "bare_electron_affinity_eV": 3.28}, "film": {"formula": "RuSi", "space_group": "P2_13", "lattice_lengths_A": [4.701, 4.701, 4.701], "face": "(100)", "cells_in_the_ending": 1, "outer_planes_before_relaxing": "RuSi, RuSi at 1.1 Å, RuSi at 2.4 Å", "on_the_relaxed_bare_face": "each element's outermost atom lies at a depth of 0.0 Å for Ru and 0.0 Å for Si", "note": "The lattice lengths are the unstrained crystal's, and the bare levels the strained film's.", "hse06_gap_eV": 0.7, "r2scan_rvv10_gap_without_spin_orbit_coupling_eV": 0.3, "spin_orbit_coupling_included": true, "bare_ionisation_energy_eV": 4.98, "bare_electron_affinity_eV": 4.28}, "fit": "1 cell of RuSi(100) on 1 of Ba₂HfS₄(001), with [001] along [010], in 24.2 Å² and 61 atoms; the film is strained by +4.7% and +4.7% in the plane and −4.4% along its normal", "values": {"valence_offset_eV": 1.34, "conduction_offset_eV": 0.41, "work_of_separation_J_per_m2": 1.3, "shortest_distance_across_A": 2.39, "interface_dipole_eV": 1.41, "alignment": "staggered (type II), with the lower conduction edge in Ba₂HfS₄ and the higher valence edge in RuSi"}, "standard_errors": {"valence_offset_eV": 0.2, "conduction_offset_eV": 0.2, "interface_dipole_eV": 0.2}, "definitions": {"valence_offset_eV": "The film's valence edge less the substrate's.", "conduction_offset_eV": "The film's conduction edge less the substrate's.", "work_of_separation_J_per_m2": "The energy to part the interface into two relaxed slabs, with the film still strained.", "shortest_distance_across_A": "The shortest distance between an atom of the substrate and one of the film.", "interface_dipole_eV": "How far joining raises the film's levels against the substrate's, from where a common vacuum level puts them.", "standard_errors": "Rough allowances for tied endings, a field in a slab, charge in r²SCAN's bands or a semimetal's gap on the k-mesh. They aren't statistical, and leave out the method's own error."}, "search": ["the learned potential PET-MAD, with D3's dispersion, relaxed 32 placings, and has a work of separation of 1.51 J/m² for this one", "Ba₂HfS₄ ends, before relaxing and in one cell of its face, in S, Ba at 0.3 Å, HfS₂ at 2.6 Å", "RuSi ends, before relaxing and in one cell of its face, in RuSi, RuSi at 1.1 Å, RuSi at 2.4 Å", "RuSi is chiral, and the search may have laid it in either hand"], "other_endings": [], "bonding": "shortest distance across 2.39 Å (Ru–S, the film's atom first); contacts within 1.17 times their covalent radii and 0.7 Å of both atoms' shortest: Ru–S 4.1 per nm² at 2.39 Å, Si–Ba 4.1 per nm² at 3.54 Å, Ru–Ba 4.1 per nm² at 3.65 Å", "structure": {"cell_A": [[4.922, 0.0, 0.0], [0.0, 4.922, 0.0], [0.0, 0.0, 57.6]], "symbols": "S Ba Hf S S Ba S S Ba Hf S S Ba S S Ba Hf S S Ba S Ru Si Si Ru Ru Si Si Ru Ru Si Si Ru Ru Si Si Ru Ru Si Si Ru Ru Si Si Ru Ru Si Si Ru Ru Si Si Ru Ru Si Si Ru Ru Si Si Ru", "substrate_atoms": 21, "positions_from_the_learned_potential_A": [[4.92, 4.92, 6.89], [2.46, 2.46, 7.31], [0.0, 4.92, 9.41], [2.46, 4.92, 9.45], [0.0, 2.46, 9.45], [2.46, 2.46, 11.68], [4.92, 4.92, 12.0], [2.46, 2.46, 14.76], [4.92, 4.92, 15.07], [2.46, 2.46, 17.31], [4.92, 2.46, 17.31], [2.46, 4.92, 17.31], [0.0, 0.0, 19.55], [2.46, 2.46, 19.87], [4.92, 4.92, 22.62], [2.46, 2.46, 22.94], [4.92, 4.9, 25.14], [2.46, 4.92, 25.18], [0.02, 2.45, 25.19], [2.48, 2.47, 27.4], [4.92, 4.89, 27.7], [1.97, 4.69, 50.71], [2.86, 2.0, 50.69], [4.47, 4.79, 50.1], [0.47, 2.19, 49.95], [3.05, 3.27, 48.68], [1.91, 0.73, 48.6], [0.35, 3.11, 47.78], [4.2, 0.86, 47.68], [1.72, 4.6, 46.51], [2.8, 2.32, 46.39], [4.42, 4.79, 45.54], [0.57, 2.13, 45.43], [3.03, 3.32, 44.26], [1.97, 0.66, 44.15], [0.34, 3.12, 43.29], [4.19, 0.85, 43.19], [1.73, 4.59, 42.01], [2.79, 2.32, 41.91], [4.42, 4.79, 41.05], [0.57, 2.13, 40.94], [3.03, 3.32, 39.77], [1.97, 0.66, 39.66], [0.34, 3.12, 38.8], [4.19, 0.85, 38.69], [1.73, 4.59, 37.52], [2.79, 2.32, 37.41], [4.42, 4.79, 36.55], [0.57, 2.13, 36.45], [3.03, 3.32, 35.27], [1.97, 0.66, 35.17], [0.33, 3.13, 34.32], [4.19, 0.84, 34.21], [1.73, 4.6, 33.03], [2.83, 2.35, 32.94], [4.42, 4.8, 32.03], [0.59, 2.18, 32.06], [2.95, 3.28, 30.78], [2.08, 0.69, 30.63], [0.39, 3.3, 29.98], [4.49, 0.85, 29.82]], "relaxed_positions_A": [[4.92, 4.92, 6.89], [2.46, 2.46, 7.31], [0.0, 4.92, 9.41], [2.46, 4.92, 9.45], [0.0, 2.46, 9.45], [2.46, 2.46, 11.68], [4.92, 4.92, 12.0], [2.46, 2.46, 14.76], [4.92, 4.92, 15.07], [2.46, 2.46, 17.31], [4.92, 2.46, 17.31], [2.46, 4.92, 17.31], [0.0, 0.0, 19.55], [2.46, 2.46, 19.87], [4.92, 4.92, 22.62], [2.46, 2.46, 22.94], [4.92, 4.94, 25.15], [2.45, 4.93, 25.17], [0.02, 2.49, 25.16], [2.52, 2.47, 27.43], [4.81, 5.0, 27.67], [2.04, 4.6, 50.92], [2.92, 1.91, 50.9], [4.54, 4.69, 50.31], [0.53, 2.09, 50.16], [3.12, 3.18, 48.88], [1.97, 0.64, 48.81], [0.41, 3.01, 47.99], [4.26, 0.76, 47.89], [1.79, 4.5, 46.72], [2.86, 2.23, 46.6], [4.48, 4.7, 45.75], [0.63, 2.03, 45.64], [3.09, 3.22, 44.47], [2.03, 0.56, 44.36], [0.4, 3.02, 43.5], [4.26, 0.76, 43.4], [1.79, 4.5, 42.22], [2.86, 2.23, 42.12], [4.48, 4.7, 41.25], [0.63, 2.03, 41.15], [3.09, 3.22, 39.97], [2.03, 0.56, 39.87], [0.4, 3.02, 39.01], [4.26, 0.76, 38.9], [1.79, 4.5, 37.73], [2.86, 2.23, 37.62], [4.48, 4.7, 36.76], [0.63, 2.03, 36.65], [3.09, 3.22, 35.48], [2.03, 0.56, 35.37], [0.38, 3.04, 34.51], [4.25, 0.75, 34.4], [1.79, 4.5, 33.25], [2.88, 2.26, 33.12], [4.52, 4.69, 32.21], [0.66, 2.05, 32.26], [2.99, 3.21, 30.97], [2.15, 0.63, 30.81], [0.39, 3.14, 30.18], [4.61, 0.7, 29.97]], "largest_force_eV_per_A": 0.036}, "notes_on_the_results": {"warnings": ["Alone, the slab of RuSi has states deep in its gap, as a face that isn't fully reconstructed does. Its bare levels, the dipole and the work may therefore be far from a real surface's, and so may the line-up where the crystals hardly bond.", "In r²SCAN's narrower gaps the two crystals' bands overlap, so charge that passes between them may make the offsets too small."]}, "run_times": ["structure search with the learned potential PET-MAD and D3 (61 atoms): 166 s on 16 vCPUs (AMD EPYC).", "r²SCAN+rVV10 potentials and edges of a bulk crystal in our DFT code, 2 runs (7 to 8 atoms): 6 to 10 s each on 16 vCPUs (AMD EPYC).", "HSE06 band edges of a bulk crystal in our DFT code, 2 runs (7 to 8 atoms): 9 s each on 16 vCPUs (AMD EPYC).", "r²SCAN+rVV10 relaxation of a slab in our DFT code, 3 runs (21 to 61 atoms): 43 to 264 s each on 16 vCPUs (Intel Xeon).", "r²SCAN+rVV10 single point of a slab in our DFT code, 3 runs (21 to 61 atoms): 16 to 64 s each on 16 vCPUs (Intel Xeon)."]}